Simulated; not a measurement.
{"film": "amorphous Ga–Zn oxide (Ga:Zn = 1:5)", "defect": "one F in place of an O", "series": "F atoms in place of O in amorphous Ga–Zn oxide (Ga:Zn = 1:5), from site to site", "method": "Plane-wave PAW DFT in our DFT code, at the one k-point (¼, ¼, ¼) and at the film's own fixed lattice. r²SCAN found the structures, with the middle of a smooth cutoff at 330 eV in the searches and then at 540 eV. HSE06, DD-PBE0 and HISS are single points at those structures, at 510 eV. DD-PBE0 has 1/ε∞ = 0.288 of exact exchange, by the film's calculated ε∞, and HISS is a double range-separated hybrid. An even number of electrons was relaxed without spin, and then tested for a lower magnetic state in r²SCAN, but not in the hybrids. \"HSE06, relaxed\" is no single point, but has each structure converged again in HSE06. At each charge DFT relaxed starting structures about the site. Where a first round of those gave a form of the wanted sort, with an even number of electrons, a learned potential proposed more. The lowest form of that sort was taken, which needn't be the lowest in the cell. Where hops were searched, it then settled, step by step, into any lower minimum that it reaches with its charge kept, either over less than 0.2 eV or, if that minimum is no hop away, by a way no higher than its lowest hop. The film wasn't annealed about it. At +1 it's the ion F⁻ at the chosen O's site, or within 2.5 Å of it. At −1, r²SCAN searched for a form that traps two further electrons on metals, of which one lies within 4.2 Å of that site or of the ion. Where there is none, or the level (+1/−1) lies over the conduction edge, it's a shallow donor as far as this search shows, and any such trap is at most metastable. Its starts had the ion at or beside its site, so that form and level are for an ion that has had no time to diffuse away. Parting into a neutral vacancy and a distant ion is often lower, and is estimated apart, where both were calculated. That adds the vacancy's formation energy to that of the added ion that is its cell's lowest in r²SCAN, with no interaction or barrier. Charge 0 wasn't searched, since all three traps of one electron that we tested gave it to the band in a larger cell. A hop moves the defect by over 1.5 Å, or changes which anions are bonded to each other. It keeps its charge all the way, and in r²SCAN has a barrier back of at least 0.15 eV. Ways on which the charge leaves for a band weren't aimed at, and don't count. A move of under 2.5 Å counts only if the ion both loses a metal and gains one. Changing places with an O was hardly searched. A hop may only cross the void that it's in, and leaving that can take several times as much, so the lowest doesn't show how mobile it is. Its hops were aimed at places between the film's atoms. Most leave its own site vacant, though an O may move in. Those by way of a second vacancy, which may be far lower, weren't searched. A hop's barrier is r²SCAN's highest saddle over the start, with no zero-point energy or correction for images. Where it has several, those within 0.1 eV of that one were tested too, and some lower ones, as where its prefactor is large. Its rate adds the waiting time over any of them that lengthens the wait by a quarter or more in some method. An untested one may still be the slowest. A rate is along that one way, and counts no time in any minimum but the start. A hop's end may fall further. A single hop may be undone, so these aren't the activation energies of diffusion. Climbing-image nudged elastic bands (NEBs) ran towards the likeliest neighbouring minima. A saddle was sought at each hump, and any that converged was relaxed down both sides, until saddles, or NEBs with no hump, joined the two ends, or a few rounds had run. The lowest hops found are given, with each sort of end in turn. Rates are from harmonic transition-state theory with quantum modes and no thermal expansion, times Skodje and Truhlar's tunnelling factor for a parabolic barrier. A prefactor is one saddle's rate divided by exp(−barrier/kT), so it includes the zero-point energy, which the barrier leaves out. Every method's rate has r²SCAN's prefactor, in which any other mode within 15 cm⁻¹ of zero counts as 15. The modes are the whole cell's, at the lower cutoff. Structures and charges are r²SCAN's. A way that was still unjoined after a few rounds of NEBs was dropped, unless those put it under every joined hop, in which case more were run. In, Ga and Zn count as bonded to O, F or N within 2.65, 2.35 and 2.5 Å, and to Cl within 0.35 more. Two anions are bonded within 2.1 Å, or 2.3 with Cl. A metal's count of O leaves out an added O₂. Its bond to O is broken or made if it passes that length by 0.15 Å on both sides.", "film's_making": "The film is modelled by 7 cubic, periodic and stoichiometric cells of 150 atoms, with no surface and no hydrogen of their own. A learned potential cooled each from a melt, at 30 K/ps from 1,900 to 700 K, at no pressure. Most compositions were cooled more slowly, but those like this one then tend to crystallise. 1 more of this film's cells was dropped for beginning to crystallise. r²SCAN relaxed the cells to zero pressure, though a cube keeps a shear stress of about 1 GPa, and aged them: it put a vacancy (neutral, and +2) or a proton at each O, or a hydride beside each metal atom, relaxed, undid that and relaxed again, and kept any form that was over 0.04 eV lower with no O–O or metal–metal bond. A wider search can still find lower ones. A sputtered or ALD film isn't made so, and its structure may differ.", "known_errors": "At 14 sites of seven such defects in two compositions, r²SCAN's search was repeated with about twice the starts and paths. Two, of F and Cl in an O's place, found lower starts and hadn't ended. Of the others' 14 lowest barriers, eight stayed within 0.05 eV, and six fell, by 3 to 23%, so a lower hop is often missed. Converged again in cells four times as large, in r²SCAN at the lower cutoff, 13 barriers moved by 0.06 eV (root mean square; 4% of their mean), and one of them by about 20%. Another, which moves 26 atoms, didn't converge there. At the same structures, 94 r²SCAN barriers, none of them O₂'s, differed in VASP by 0.05 eV (root mean square; 4% of their mean), and the oxide ion's by 9%. Against the RPA at the same structures, 131 barriers of F, Cl, N₂ and the oxide ion differed by 8% in r²SCAN, 4% in HSE06, 5% in DD-PBE0 and 14% in HISS (root mean squares, over their mean of 1.3 eV). These defects' prefactors weren't tested, and nor was the harmonic approximation.", "lab_check": "We know of no measured barrier or rate that is surely this defect's, so these values are unchecked.", "cell": {"atoms": "Ga12 Zn60 O78", "side_Å": 12.24, "film's_density_g/cm³": 5.27}, "site": "cell 6, site 100 (GaZn3), an O that was chosen at random, apart from its cell's others", "charges": [{"charge": "+1", "start": {"it_is": "a fluoride ion", "its_anions": [{"atom": "F", "its_metals_(and_how_many_O_each_has)": "Ga at 1.88 Å (3 O), Zn at 2.03 Å (3 O), Zn at 2.35 Å (4 O)", "Bader_charge_e": -0.8}]}, "search": "18 relaxations at neighbouring places, 16 NEBs and 22 saddles, some of which may be the same", "hops": [{"hop": "F moves to another place", "its_move_Å": 3.41, "its_metals": {"kept": "none", "lost": "GaZn2", "gained": "Zn3"}, "from_its_site_at_the_start_and_the_end_Å": [0.2, 3.3], "an_O_ends_within_1_Å_of_where_it_was": false, "saddles_on_the_way": 2, "film's_change": {"furthest_move": "F by 3.41 Å", "move_over_0.5_Å": "1 F, 4 Zn, 1 Ga and 4 O", "bonds_broken": "6 Zn–O", "bonds_made": "1 Ga–O and 5 Zn–O"}, "saddle": {"its_unstable_mode_moves_most": "F", "its_anions": [{"atom": "F", "its_metals_(and_how_many_O_each_has)": "Zn at 2.02 Å (3 O), Zn at 2.44 Å (4 O)", "Bader_charge_e": -0.81}], "atoms_within_3.5_Å_of_the_moving_F_xyz": "F 0.00 0.00 0.00; Zn -0.01 -1.91 -0.65; Zn 0.11 1.98 -1.41; Zn -1.16 0.04 2.43; O 1.08 -2.37 0.87; O -1.73 1.28 -1.82; O 0.94 2.75 0.25; Zn 2.04 -1.00 1.84; O -1.26 -1.71 -2.02; O -1.77 1.72 1.73; O 0.57 -0.36 2.96; Zn -2.57 1.69 -0.09; Zn 2.59 1.72 -0.24; O 1.97 1.34 -2.06; Ga -1.31 -0.12 -2.88; O 3.21 0.24 0.90; Zn -0.10 2.80 1.92", "imaginary_wavenumber_cm⁻¹": 109}, "end": {"it_is": "a fluoride ion", "its_anions": [{"atom": "F", "its_metals_(and_how_many_O_each_has)": "Zn at 1.99 Å (3 O), Zn at 2.12 Å (4 O), Zn at 2.43 Å (4 O)", "Bader_charge_e": -0.8}]}, "end_over_the_start_eV": {"r²SCAN": 1.1, "HSE06": 1.14, "DD-PBE0": 1.12, "HISS": 1.08, "HSE06, relaxed": 1.14}, "barrier_eV": {"r²SCAN": 1.33, "HSE06": 1.38, "DD-PBE0": 1.39, "HISS": 1.42, "HSE06, relaxed": 1.38}, "barrier's_range_across_methods": {"eV": 0.09, "percent_of_their_mean": 6}, "repeats": [{"method": "Exact exchange with RPA correlation in our DFT code, on r²SCAN's orbitals, with a screening cutoff of 200 eV and at the same k-point and structures. The program warns of so coarse a mesh, but in one InGaZnO₄ cell a 2×2×2 one moved a level and two barriers of vacancies or H by under 0.01 eV (about 1% of a barrier).", "barrier_eV": 1.42}], "zero-point_change_eV": -0.03, "rates": {"100 °C": {"prefactor_THz": 160.0, "log10_of_the_rate_per_second": {"r²SCAN": -3.8, "HSE06": -4.4, "DD-PBE0": -4.5, "HISS": -5.0, "HSE06, relaxed": -4.4}, "range_in_decades": 1.2}, "250 °C": {"prefactor_THz": 160.0, "log10_of_the_rate_per_second": {"r²SCAN": 1.4, "HSE06": 0.9, "DD-PBE0": 0.8, "HISS": 0.5, "HSE06, relaxed": 0.9}, "range_in_decades": 0.8}, "400 °C": {"prefactor_THz": 160.0, "log10_of_the_rate_per_second": {"r²SCAN": 4.2, "HSE06": 3.9, "DD-PBE0": 3.8, "HISS": 3.6, "HSE06, relaxed": 3.9}, "range_in_decades": 0.7}}}], "barriers_of_the_other_hops_that_were_found,_in_r²SCAN_at_the_lower_cutoff_eV": [1.53, 2.08, 2.14, 2.38, 2.57]}], "note_on_the_runs": "A run of rough relaxations has up to four, with the time of all and the steps of the longest.", "run_times": ["rough r²SCAN relaxations of a search, in our DFT code, 5 runs (150 atoms): 527 to 1,506 s each on 4 vCPUs (AMD EPYC, Intel Xeon).", "rough r²SCAN bands, with their saddles and descents, in our DFT code, 16 runs (150 atoms): 277 to 3,160 s each on 4 vCPUs (AMD EPYC, AMD EPYC 9755, Intel Xeon).", "r²SCAN saddle search and single point, in our DFT code (150 atoms): 236 s on 8 vCPUs (AMD EPYC 9755).", "single points in HSE06, DD-PBE0, HISS, with the search for lower states, in our DFT code, 2 runs (150 atoms): 37 to 48 s each on one H100.", "HSE06 saddle search and single point, in our DFT code (150 atoms): 22 s on one H100.", "r²SCAN relaxation and single point, in our DFT code (150 atoms): 168 s on 8 vCPUs (AMD EPYC 9755).", "HSE06 relaxation and single point, in our DFT code (150 atoms): 19 s on one H100.", "the whole cell's rough r²SCAN force constants, by finite differences, in our DFT code, 2 runs (150 atoms): 147 to 149 s each on one H100.", "single point with r²SCAN, then the RPA, in our DFT code, 2 runs (150 atoms): 67 to 73 s each on one H100."]}